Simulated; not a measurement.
{"material": "P4/mmm FePt(100) on R-3m CdCN₂(01-12)", "family": "metals on semiconductors and insulators", "design": {"substrate": "CdCN2", "film": "FePt", "fit": 1}, "method": "One abrupt interface between two stoichiometric slabs in vacuum, at 0 K, with the film strained to the substrate. Indices are on the axes of each space group's standard setting. Each crystal was relaxed beforehand in r²SCAN+rVV10 in VASP. The learned potential PET-MAD ranked its faces and endings, and with D3 chose the arrangement, and but for magnetic metals and some other magnets set the film's thinning and inner displacements and each slab's far face, which DFT holds as they are. r²SCAN+rVV10 in our DFT code (PAW, 480 eV, dipole correction) relaxed up to 6 Å on each side of the interface, and the same atoms of each slab alone, for up to three pairs of endings. The values are those of the pair with the highest work of separation less the cost of its two cuts, which is the potential's less what the bare slabs gain in DFT. Band edges are those of the unstrained bulk crystals in HSE06, plus any spin–orbit shift from r²SCAN in VASP, lined up by the atoms' potentials in each slab's middle, and followed to the interface along any field there.", "check_against_measurements": {"summary": "The barriers were compared with published measurements on 249 pairs, whatever face was measured and with a pair's two barriers related by its measured gap, and were 0.45 eV off for electrons and 0.53 for holes (root mean square), with the largest misses on wide gaps. Their differences between two substrates under one metal beat predicting none, though for electrons only narrowly without the gaps of over 5 eV, but those between two metals on one substrate didn't: they were 0.44 eV off against 0.38, though 70% of those measured at 0.2 eV or more had the right sign. The works were compared with those of 62 pairs, mostly from liquid drops on ceramics or glass and then raised by 28% (the median by which the solid metals' calculated surface energies exceed their liquids' measured surface tensions), and were 0.76 J/m² too high on average, most of all on nitrides, SiC and diamond, and their differences were worse than predicting none (1.04 against 0.54 J/m²). The dipole is unchecked. Where two metals' barriers were calculated to differ by 0.65 eV or more, the measured difference was typically a third of that, so a ranking of metals is the calculation's, and may not hold in real contacts. The 25 electron barriers that were calculated at 0.6 eV or less, with 1.5 eV or more for holes, were 0.5 eV too low on average. About a fifth of the library was added after this comparison: most of its magnets, ordered alloys and semimetals, every crystal of over 24 atoms, and those with Pr, Nd or a noble gas. Eleven electron barriers with those metals, seven of them Cr's, were then 0.77 eV off, or 0.43 without Cr on BN, which was 2.2 eV too low. Three more were stopped unfinished.", "properties": {"electron barrier": {"bar": "missed, with an error in a change of substrate of 0.63 eV, against a bar of 0.40 and 1.31 for predicting no change", "least_change_taken_as_resolved": "0.65 eV"}, "hole barrier": {"bar": "missed, with an error in a change of substrate of 0.80 eV, against a bar of 0.40 and 1.71 for predicting no change", "least_change_taken_as_resolved": "0.8 eV"}}, "failed": {"a barrier's change between two metals on one substrate": "an error of 0.44 eV, against a bar of 0.40 and 0.38 for predicting no change", "work of separation": "an error in a change of 1.04 J/m², against a bar of 0.45 and 0.54 for predicting no change"}}, "known_limit": "Against measurements of liquid metals on crystals with a gap, this method's works of separation did worse than predicting no change. They are those of ideal, clean faces, and can be many times the measured ones, above all on diamond, SiC and nitrides. Our DFT code often warns that a k-mesh, which is shifted off Γ, lacks the crystal's symmetry. For 107 bulk crystals with that warning, the HSE06 gaps were within 0.1 eV of VASP's. Its effect on the slabs is untested.", "warnings": ["Nothing tests how far the two crystals would react in time, or whether this interface could be grown. Other faces, endings or oxygen contents can give very different values."], "substrate": {"formula": "CdCN2", "space_group": "R-3m", "lattice_lengths_A": [3.533, 3.533, 14.586], "face": "(01-12)", "cells_in_the_ending": 1, "outer_planes_before_relaxing": "N, CdC at 0.5 Å, N at 1.0 Å, N at 2.8 Å", "on_the_relaxed_bare_face": "each element's outermost atom lies at a depth of 0.0 Å for N, 0.3 Å for C and 0.4 Å for Cd", "hse06_gap_eV": 3.6, "r2scan_rvv10_gap_without_spin_orbit_coupling_eV": 2.73, "spin_orbit_coupling_included": true, "bare_ionisation_energy_eV": 5.7, "bare_electron_affinity_eV": 2.11}, "film": {"formula": "FePt", "space_group": "P4/mmm", "lattice_lengths_A": [2.727, 2.727, 3.709], "face": "(100)", "cells_in_the_ending": 1, "outer_planes_before_relaxing": "Fe, Pt at 1.4 Å, Fe at 2.7 Å", "on_the_relaxed_bare_face": "each element's outermost atom lies at a depth of 0.0 Å for Fe and 1.2 Å for Pt", "note": "The lattice lengths are the unstrained crystal's, and the bare levels the strained film's.", "bare_work_function_eV": 3.73}, "fit": "2 cells of FePt(100) on 1 of CdCN₂(01-12), with [001] along [2-1-10], in 18.6 Å² and 48 atoms; the film is strained by −3.3% and −4.8% in the plane and +4.5% along its normal", "values": {"electron_barrier_eV": 1.79, "hole_barrier_eV": 1.81, "work_of_separation_J_per_m2": 1.49, "shortest_distance_across_A": 2.03, "interface_dipole_eV": -0.17}, "standard_errors": {}, "definitions": {"electron_barrier_eV": "The substrate's conduction edge less the Fermi level.", "hole_barrier_eV": "The Fermi level less the substrate's valence edge.", "work_of_separation_J_per_m2": "The energy to part the interface into two relaxed slabs, with the film still strained.", "shortest_distance_across_A": "The shortest distance between an atom of the substrate and one of the film.", "interface_dipole_eV": "How far joining raises the film's levels against the substrate's, from where a common vacuum level puts them."}, "search": ["the learned potential PET-MAD, with D3's dispersion, relaxed 32 placings of 2 pairs of endings, and has a work of separation of 2.79 J/m² for this one", "CdCN₂ ends, before relaxing and in one cell of its face, in N, CdC at 0.5 Å, N at 1.0 Å, N at 2.8 Å", "FePt ends, before relaxing and in one cell of its face, in Fe, Pt at 1.4 Å, Fe at 2.7 Å", "FePt's (100) is (110) on the fcc-like axes that are often used for it", "the potential has no spin, and was given Cr in place of Fe", "in the search, ferromagnetic FePt kept its bulk's structure throughout"], "other_endings": ["in the same DFT with FePt ending in Pt, Fe at 1.4 Å, Pt at 2.7 Å, which ranks 0.14 J/m² behind: electron barrier 2.19 eV, hole barrier 1.41 eV, dipole +0.86 eV and work of separation 1.45 J/m², with a bare work function of 5.15 eV for FePt and Pt–N nearest across (its joined cell's furthest atom, of Cd, moved 0.20 Å)"], "bonding": "shortest distance across 2.03 Å (Fe–N, the film's atom first); contacts within 1.17 times their covalent radii and 0.7 Å of both atoms' shortest: Fe–N 10.7 per nm² at 2.03–2.16 Å, Fe–C 10.7 per nm² at 2.18 Å, Pt–Cd 5.4 per nm² at 3.14 Å", "structure": {"cell_A": [[3.533, 0.0, 0.0], [0.0, 5.273, 0.0], [0.0, 0.0, 46.08]], "symbols": "N Cd C N N Cd C N N Cd C N N Cd C N N Cd C N N Cd C N N Cd C N Pt Fe Pt Fe Pt Fe Pt Fe Pt Fe Pt Fe Pt Fe Pt Fe Pt Fe Pt Fe", "substrate_atoms": 28, "positions_from_the_learned_potential_A": [[1.77, 1.88, 7.1], [0.0, 3.27, 7.5], [1.77, 0.7, 7.42], [1.77, 4.78, 7.75], [3.53, 3.13, 9.85], [1.77, 4.62, 10.19], [3.53, 1.98, 10.26], [0.0, 0.82, 10.67], [1.77, 4.31, 12.55], [0.0, 0.54, 13.03], [1.77, 3.17, 13.03], [1.77, 2.04, 13.5], [3.53, 0.22, 15.37], [1.77, 1.72, 15.85], [0.0, 4.36, 15.85], [0.0, 3.22, 16.32], [1.77, 1.4, 18.19], [0.0, 2.91, 18.67], [1.77, 0.27, 18.67], [1.77, 4.41, 19.15], [3.53, 2.65, 21.11], [1.77, 4.13, 21.46], [3.53, 1.48, 21.48], [0.0, 0.31, 21.85], [1.77, 4.13, 24.13], [0.0, 0.3, 24.15], [1.77, 2.94, 24.63], [1.77, 1.7, 24.26], [0.0, 2.93, 38.98], [1.77, 1.61, 37.55], [0.0, 2.93, 36.13], [1.77, 1.61, 34.7], [0.0, 2.93, 33.28], [1.77, 1.61, 31.86], [0.0, 2.93, 30.43], [1.77, 1.61, 29.01], [0.0, 2.93, 27.58], [1.77, 1.61, 26.16], [0.0, 0.29, 38.98], [1.77, 4.24, 37.55], [0.0, 0.29, 36.13], [1.77, 4.24, 34.7], [0.0, 0.29, 33.28], [1.77, 4.24, 31.86], [0.0, 0.29, 30.43], [1.77, 4.24, 29.01], [0.0, 0.29, 27.58], [1.77, 4.24, 26.16]], "relaxed_positions_A": [[1.77, 1.88, 7.1], [0.0, 3.27, 7.5], [1.77, 0.7, 7.42], [1.77, 4.78, 7.75], [3.53, 3.13, 9.85], [1.77, 4.62, 10.19], [3.53, 1.98, 10.26], [0.0, 0.82, 10.67], [1.77, 4.31, 12.55], [0.0, 0.54, 13.03], [1.77, 3.17, 13.03], [1.77, 2.04, 13.5], [3.53, 0.22, 15.37], [1.77, 1.72, 15.85], [0.0, 4.36, 15.85], [0.0, 3.22, 16.32], [1.77, 1.4, 18.19], [0.0, 2.91, 18.67], [1.77, 0.27, 18.67], [1.77, 4.41, 19.15], [3.53, 2.63, 21.05], [1.77, 4.12, 21.48], [3.53, 1.47, 21.45], [-0.0, 0.31, 21.85], [1.77, 4.05, 23.96], [-0.0, 0.22, 24.25], [1.77, 2.85, 24.34], [1.77, 1.62, 24.13], [-0.0, 2.87, 38.94], [1.77, 1.55, 37.52], [-0.0, 2.87, 36.09], [1.77, 1.55, 34.67], [-0.0, 2.87, 33.25], [1.77, 1.55, 31.82], [-0.0, 2.87, 30.42], [1.77, 1.52, 28.96], [-0.0, 2.87, 27.6], [1.77, 1.65, 26.16], [-0.0, 0.23, 38.94], [1.77, 4.18, 37.52], [-0.0, 0.23, 36.09], [1.77, 4.18, 34.67], [-0.0, 0.23, 33.25], [1.77, 4.18, 31.82], [-0.0, 0.23, 30.4], [1.77, 4.21, 28.97], [-0.0, 0.22, 27.4], [1.77, 4.09, 26.13]], "largest_force_eV_per_A": 0.09}, "run_times": ["structure search with the learned potential PET-MAD and D3 (48 atoms): 192 s on 16 vCPUs (AMD EPYC).", "r²SCAN+rVV10 potentials and edges of a bulk crystal in our DFT code (4 atoms): 4 s on 16 vCPUs (AMD EPYC).", "HSE06 band edges of a bulk crystal in our DFT code (4 atoms): 6 s on 16 vCPUs (AMD EPYC).", "r²SCAN+rVV10 relaxation of a slab in our DFT code, 5 runs (20 to 48 atoms): 36 to 791 s each on 16 vCPUs (AMD EPYC).", "r²SCAN+rVV10 single point of a slab in our DFT code, 5 runs (20 to 48 atoms): 26 to 228 s each on 16 vCPUs (AMD EPYC)."]}